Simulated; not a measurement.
{"material": "P-3m1 BaMg₂Sb₂(0001) on Pnma Sb₂Se₃(100)", "family": "junctions of semiconductors and insulators", "design": {"substrate": "Sb2Se3", "film": "BaMg2Sb2", "fit": 1}, "method": "One abrupt interface between two stoichiometric slabs in vacuum, at 0 K, with the film strained to the substrate. Indices are on the axes of each space group's standard setting. Each crystal was relaxed beforehand in r²SCAN+rVV10 in VASP. The learned potential PET-MAD ranked its faces and endings, and with D3 chose the arrangement, and but for magnetic metals and some other magnets set the film's thinning and inner displacements and each slab's far face, which DFT holds as they are. r²SCAN+rVV10 in our DFT code (PAW, 480 eV, dipole correction) relaxed up to 6 Å on each side of the interface, and the same atoms of each slab alone, for up to three pairs of endings. The values are those of the pair with the highest work of separation less the cost of its two cuts, which is the potential's less what the bare slabs gain in DFT. Band edges are those of the unstrained bulk crystals in HSE06, plus any spin–orbit shift from r²SCAN in VASP, lined up by the atoms' potentials in each slab's middle, and followed to the interface along any field there.", "check_against_measurements": {"summary": "The valence offsets were compared with published measurements on 103 pairs, whatever face was measured, and the conduction offsets on 40, many of them derived from measured gaps. They were 0.91 and 0.93 eV off (root mean square). Half of the valence offsets were within 0.38 eV, but 19 missed by over 1 eV, and the worst by 3.9 eV. Sorted afterwards, those with a face that is said to be made neutral by a partly filled plane, or with a warning of a field, did no better than predicting no change, and those with a gap of over 6 eV were about 1.2 eV off. The work and the dipole are unchecked. About a fifth of the library was added after this comparison: most of its magnets, ordered alloys and semimetals, every crystal of over 24 atoms, and those with Pr, Nd or a noble gas.", "properties": {"valence offset": {"bar": "missed, with a mean error in a change of 0.92 eV, against a bar of 0.35 and 1.76 for predicting no change", "least_change_taken_as_resolved": "0.95 eV"}, "conduction offset": {"bar": "missed, with a mean error in a change of 0.70 eV, against a bar of 0.35 and 1.42 for predicting no change", "least_change_taken_as_resolved": "0.95 eV"}}}, "warnings": ["Nothing tests how far the two crystals would react in time, or whether this interface could be grown. Other faces, endings or oxygen contents can give very different values."], "substrate": {"formula": "Sb2Se3", "space_group": "Pnma", "lattice_lengths_A": [11.993, 3.991, 11.636], "face": "(100)", "cells_in_the_ending": 1, "outer_planes_before_relaxing": "Se, SbSe at 0.9 Å, SbSe at 2.0 Å, SbSe at 3.0 Å", "on_the_relaxed_bare_face": "each element's outermost atom lies at a depth of 0.0 Å for Se and 0.9 Å for Sb", "hse06_gap_eV": 1.34, "r2scan_rvv10_gap_without_spin_orbit_coupling_eV": 1.12, "spin_orbit_coupling_included": true, "bare_ionisation_energy_eV": 5.47, "bare_electron_affinity_eV": 4.13}, "film": {"formula": "BaMg2Sb2", "space_group": "P-3m1", "lattice_lengths_A": [4.776, 4.776, 8.149], "face": "(0001)", "cells_in_the_ending": 1, "outer_planes_before_relaxing": "Mg, Sb at 0.9 Å", "on_the_relaxed_bare_face": "each element's outermost atom lies at a depth of 0.0 Å for Mg, 0.6 Å for Sb and 3.0 Å for Ba", "note": "The lattice lengths are the unstrained crystal's, and the bare levels the strained film's.", "hse06_gap_eV": 1.17, "r2scan_rvv10_gap_without_spin_orbit_coupling_eV": 1.16, "spin_orbit_coupling_included": true, "bare_ionisation_energy_eV": 3.86, "bare_electron_affinity_eV": 2.7}, "fit": "5 cells of BaMg₂Sb₂(0001) on 2 of Sb₂Se₃(100), with [1-100] along [010], in 92.9 Å² and 155 atoms; the film is strained by −2.5% and −3.5% in the plane and +2.1% along its normal", "values": {"valence_offset_eV": 1.27, "conduction_offset_eV": 1.09, "work_of_separation_J_per_m2": 0.41, "shortest_distance_across_A": 2.64, "interface_dipole_eV": -0.34, "alignment": "staggered (type II), with the lower conduction edge in Sb₂Se₃ and the higher valence edge in BaMg₂Sb₂"}, "standard_errors": {}, "definitions": {"valence_offset_eV": "The film's valence edge less the substrate's.", "conduction_offset_eV": "The film's conduction edge less the substrate's.", "work_of_separation_J_per_m2": "The energy to part the interface into two relaxed slabs, with the film still strained.", "shortest_distance_across_A": "The shortest distance between an atom of the substrate and one of the film.", "interface_dipole_eV": "How far joining raises the film's levels against the substrate's, from where a common vacuum level puts them."}, "search": ["the learned potential PET-MAD, with D3's dispersion, relaxed 32 placings, and has a work of separation of 0.47 J/m² for this one", "Sb₂Se₃ ends, before relaxing and in one cell of its face, in Se, SbSe at 0.9 Å, SbSe at 2.0 Å, SbSe at 3.0 Å", "BaMg₂Sb₂ ends, before relaxing and in one cell of its face, in Mg, Sb at 0.9 Å"], "other_endings": [], "bonding": "shortest distance across 2.64 Å (Mg–Se, the film's atom first); contacts within 1.17 times their covalent radii and 0.7 Å of both atoms' shortest: Mg–Se 3.2 per nm² at 2.64–2.95 Å", "structure": {"cell_A": [[-7.983, 0.0, 0.0], [-3.991, -11.636, 0.0], [0.0, 0.0, 61.44]], "symbols": "Se Sb Se Se Sb Sb Se Se Sb Se Se Sb Se Se Sb Sb Se Se Sb Se Se Sb Se Se Sb Sb Se Se Sb Se Se Sb Se Se Sb Sb Se Se Sb Se Se Sb Se Se Sb Sb Se Se Sb Se Se Sb Se Se Sb Sb Se Se Sb Se Se Sb Se Se Sb Sb Se Se Sb Se Se Sb Se Se Sb Sb Se Se Sb Se Mg Sb Ba Sb Mg Mg Sb Ba Sb Mg Mg Sb Ba Sb Mg Mg Sb Ba Sb Mg Mg Sb Ba Sb Mg Mg Sb Ba Sb Mg Mg Sb Ba Sb Mg Mg Sb Ba Sb Mg Mg Sb Ba Sb Mg Mg Sb Ba Sb Mg Mg Sb Ba Sb Mg Mg Sb Ba Sb Mg Mg Sb Ba Sb Mg Mg Sb Ba Sb Mg Mg Sb Ba Sb Mg", "substrate_atoms": 80, "positions_from_the_learned_potential_A": [[-6.99, -9.42, 6.77], [-5.0, -11.11, 7.64], [-5.0, -6.36, 7.58], [-6.99, -1.55, 8.76], [-6.99, -7.59, 8.83], [-4.99, -3.76, 9.74], [-4.99, -10.14, 10.02], [-6.99, -5.22, 10.85], [-6.99, -0.42, 11.09], [-4.99, -2.25, 11.92], [-6.99, -8.07, 12.87], [-4.99, -6.26, 13.65], [-4.99, -11.0, 13.86], [-6.99, -4.33, 14.75], [-6.99, -9.64, 15.03], [-4.99, -2.0, 15.75], [-4.99, -7.3, 16.03], [-6.99, -0.63, 16.92], [-6.99, -5.38, 17.13], [-4.99, -3.57, 17.91], [-6.99, -9.39, 18.87], [-4.99, -11.2, 19.65], [-4.99, -6.45, 19.86], [-6.99, -1.49, 20.75], [-6.99, -7.81, 21.03], [-4.99, -3.82, 21.75], [-4.99, -10.15, 22.03], [-6.99, -5.18, 22.92], [-6.99, -0.44, 23.13], [-4.99, -2.25, 23.91], [-7.01, -8.02, 24.86], [-5.01, -6.12, 25.65], [-5.01, -10.91, 25.88], [-6.98, -4.35, 26.66], [-7.04, -9.43, 27.05], [-5.01, -1.73, 27.72], [-4.99, -7.34, 28.0], [-7.11, -0.42, 29.06], [-7.01, -5.5, 29.02], [-5.01, -3.52, 29.81], [-10.98, -9.42, 6.77], [-8.99, -11.11, 7.64], [-8.99, -6.36, 7.58], [-2.99, -1.55, 8.76], [-3.0, -7.59, 8.83], [-8.99, -3.76, 9.74], [-8.98, -10.14, 10.02], [-3.0, -5.22, 10.85], [-3.0, -0.42, 11.09], [-1.0, -2.25, 11.92], [-2.99, -8.07, 12.87], [-8.98, -6.26, 13.65], [-8.98, -11.0, 13.86], [-2.99, -4.33, 14.75], [-10.98, -9.64, 15.03], [-1.0, -2.0, 15.75], [-8.98, -7.3, 16.03], [-2.99, -0.63, 16.92], [-2.99, -5.38, 17.13], [-8.98, -3.57, 17.91], [-10.98, -9.39, 18.87], [-8.98, -11.2, 19.65], [-8.98, -6.45, 19.86], [-2.99, -1.49, 20.75], [-2.99, -7.81, 21.03], [-8.98, -3.82, 21.75], [-8.98, -10.15, 22.03], [-2.99, -5.18, 22.92], [-2.99, -0.44, 23.13], [-1.0, -2.25, 23.91], [-2.99, -8.04, 24.84], [-9.0, -6.16, 25.61], [-9.0, -10.96, 25.93], [-3.03, -4.32, 26.75], [-10.98, -9.48, 27.01], [-1.02, -1.51, 27.56], [-9.0, -7.29, 28.03], [-3.02, -0.57, 29.01], [-2.98, -5.21, 29.23], [-8.94, -3.6, 29.74], [-6.86, -6.92, 54.67], [-8.18, -4.6, 54.05], [-5.51, -4.59, 51.71], [-6.84, -6.92, 49.47], [-8.16, -4.59, 48.55], [-6.84, -6.92, 46.56], [-8.17, -4.59, 45.63], [-5.51, -4.59, 43.4], [-6.84, -6.92, 41.15], [-8.16, -4.59, 40.23], [-6.84, -6.92, 38.24], [-8.17, -4.59, 37.32], [-5.55, -4.63, 35.09], [-6.84, -6.87, 32.53], [-8.22, -4.42, 32.15], [-10.85, -9.25, 54.67], [-4.19, -6.92, 54.05], [-9.5, -6.92, 51.71], [-10.83, -9.25, 49.47], [-4.17, -6.92, 48.55], [-10.84, -9.25, 46.56], [-4.18, -6.92, 45.63], [-9.5, -6.92, 43.4], [-10.83, -9.25, 41.15], [-4.17, -6.92, 40.23], [-10.84, -9.25, 38.24], [-4.18, -6.92, 37.32], [-9.46, -6.96, 35.01], [-10.8, -9.27, 32.59], [-4.11, -6.91, 32.02], [-6.86, -2.27, 54.67], [-4.19, -11.58, 54.05], [-9.5, -11.57, 51.71], [-6.84, -2.27, 49.47], [-4.17, -11.57, 48.55], [-6.84, -2.27, 46.56], [-4.18, -11.57, 45.63], [-9.5, -11.57, 43.4], [-6.84, -2.27, 41.15], [-4.17, -11.57, 40.23], [-6.84, -2.27, 38.24], [-4.18, -11.57, 37.32], [-9.45, -11.52, 35.03], [-6.81, -2.22, 33.11], [-0.06, -0.07, 31.82], [-6.86, -11.58, 54.67], [-8.18, -9.25, 54.05], [-5.51, -9.25, 51.71], [-6.84, -11.57, 49.47], [-8.16, -9.25, 48.55], [-6.84, -11.57, 46.56], [-8.17, -9.25, 45.63], [-5.51, -9.25, 43.4], [-6.84, -11.57, 41.15], [-8.16, -9.25, 40.23], [-6.84, -11.57, 38.24], [-8.17, -9.25, 37.32], [-5.46, -9.25, 34.96], [-6.76, -11.59, 32.75], [-8.11, -9.29, 31.98], [-2.87, -4.6, 54.67], [-4.19, -2.27, 54.05], [-1.52, -2.27, 51.71], [-2.85, -4.59, 49.47], [-4.17, -2.27, 48.55], [-2.85, -4.59, 46.56], [-4.18, -2.26, 45.63], [-1.51, -2.27, 43.4], [-2.85, -4.59, 41.15], [-4.17, -2.27, 40.23], [-2.85, -4.59, 38.24], [-4.18, -2.26, 37.32], [-1.55, -2.23, 35.09], [-2.88, -4.63, 33.02], [-4.2, -2.31, 32.07]], "relaxed_positions_A": [[-6.99, -9.42, 6.77], [-5.0, -11.11, 7.64], [-5.0, -6.36, 7.58], [-6.99, -1.55, 8.76], [-6.99, -7.59, 8.83], [-4.99, -3.76, 9.74], [-4.99, -10.14, 10.02], [-6.99, -5.22, 10.85], [-6.99, -0.42, 11.09], [-4.99, -2.25, 11.92], [-6.99, -8.07, 12.87], [-4.99, -6.26, 13.65], [-4.99, -11.0, 13.86], [-6.99, -4.33, 14.75], [-6.99, -9.64, 15.03], [-4.99, -2.0, 15.75], [-4.99, -7.3, 16.03], [-6.99, -0.63, 16.92], [-6.99, -5.38, 17.13], [-4.99, -3.57, 17.91], [-6.99, -9.39, 18.87], [-4.99, -11.2, 19.65], [-4.99, -6.45, 19.86], [-6.99, -1.49, 20.75], [-6.99, -7.81, 21.03], [-4.99, -3.82, 21.75], [-4.99, -10.15, 22.03], [-6.99, -5.18, 22.92], [-6.99, -0.44, 23.13], [-4.99, -2.25, 23.91], [-7.01, -8.01, 24.86], [-5.0, -6.07, 25.71], [-5.01, -10.95, 25.87], [-6.98, -4.35, 26.67], [-7.02, -9.45, 27.04], [-5.0, -1.82, 27.72], [-5.01, -7.35, 28.01], [-7.08, -0.46, 29.05], [-7.02, -5.57, 29.07], [-5.04, -3.5, 29.87], [-10.98, -9.42, 6.77], [-8.99, -11.11, 7.64], [-8.99, -6.36, 7.58], [-2.99, -1.55, 8.76], [-3.0, -7.59, 8.83], [-8.99, -3.76, 9.74], [-8.98, -10.14, 10.02], [-3.0, -5.22, 10.85], [-3.0, -0.42, 11.09], [-1.0, -2.25, 11.92], [-2.99, -8.07, 12.87], [-8.98, -6.26, 13.65], [-8.98, -11.0, 13.86], [-2.99, -4.33, 14.75], [-10.98, -9.64, 15.03], [-1.0, -2.0, 15.75], [-8.98, -7.3, 16.03], [-2.99, -0.63, 16.92], [-2.99, -5.38, 17.13], [-8.98, -3.57, 17.91], [-10.98, -9.39, 18.87], [-8.98, -11.2, 19.65], [-8.98, -6.45, 19.86], [-2.99, -1.49, 20.75], [-2.99, -7.81, 21.03], [-8.98, -3.82, 21.75], [-8.98, -10.15, 22.03], [-2.99, -5.18, 22.92], [-2.99, -0.44, 23.13], [-1.0, -2.25, 23.91], [-2.99, -8.03, 24.85], [-8.98, -6.18, 25.65], [-8.99, -10.98, 25.9], [-3.04, -4.28, 26.8], [-10.97, -9.53, 26.98], [-1.02, -1.58, 27.61], [-9.0, -7.32, 28.05], [-3.02, -0.61, 29.04], [-3.0, -5.15, 29.35], [-8.93, -3.56, 29.78], [-6.86, -6.92, 54.63], [-8.18, -4.6, 54.0], [-5.51, -4.59, 51.66], [-6.84, -6.92, 49.43], [-8.16, -4.59, 48.51], [-6.84, -6.92, 46.51], [-8.17, -4.59, 45.59], [-5.51, -4.59, 43.35], [-6.84, -6.92, 41.11], [-8.16, -4.59, 40.19], [-6.84, -6.92, 38.2], [-8.17, -4.59, 37.28], [-5.54, -4.62, 35.09], [-6.84, -6.86, 32.33], [-8.2, -4.4, 32.18], [-10.85, -9.25, 54.63], [-4.19, -6.92, 54.0], [-9.5, -6.92, 51.66], [-10.83, -9.25, 49.43], [-4.17, -6.92, 48.51], [-10.84, -9.25, 46.51], [-4.18, -6.92, 45.59], [-9.5, -6.92, 43.35], [-10.83, -9.25, 41.11], [-4.17, -6.92, 40.19], [-10.84, -9.25, 38.2], [-4.18, -6.92, 37.28], [-9.46, -6.96, 35.01], [-10.79, -9.3, 32.59], [-4.09, -6.96, 31.97], [-6.86, -2.27, 54.63], [-4.19, -11.58, 54.0], [-9.5, -11.57, 51.66], [-6.84, -2.26, 49.43], [-4.17, -11.57, 48.51], [-6.84, -2.26, 46.51], [-4.18, -11.57, 45.59], [-9.5, -11.57, 43.35], [-6.84, -2.26, 41.11], [-4.17, -11.57, 40.19], [-6.84, -2.26, 38.2], [-4.18, -11.57, 37.28], [-9.45, -11.52, 35.04], [-6.81, -2.22, 33.1], [-0.05, -0.08, 31.82], [-6.86, -11.58, 54.63], [-8.18, -9.25, 54.0], [-5.51, -9.25, 51.66], [-6.84, -11.57, 49.43], [-8.16, -9.25, 48.51], [-6.84, -11.57, 46.51], [-8.17, -9.25, 45.59], [-5.51, -9.25, 43.35], [-6.84, -11.57, 41.11], [-8.16, -9.25, 40.19], [-6.84, -11.57, 38.2], [-8.17, -9.25, 37.28], [-5.46, -9.26, 34.97], [-6.75, -11.58, 32.68], [-8.13, -9.3, 31.91], [-2.87, -4.6, 54.63], [-4.19, -2.27, 54.0], [-1.52, -2.26, 51.66], [-2.84, -4.59, 49.43], [-4.17, -2.27, 48.51], [-2.85, -4.59, 46.51], [-4.18, -2.26, 45.59], [-1.51, -2.26, 43.35], [-2.84, -4.59, 41.11], [-4.17, -2.27, 40.19], [-2.85, -4.59, 38.2], [-4.18, -2.26, 37.28], [-1.55, -2.23, 35.08], [-2.89, -4.64, 32.92], [-4.21, -2.27, 32.09]], "largest_force_eV_per_A": 0.03}, "run_times": ["structure search with the learned potential PET-MAD and D3 (155 atoms): 396 s on 16 vCPUs (AMD EPYC).", "r²SCAN+rVV10 potentials and edges of a bulk crystal in our DFT code, 2 runs (5 to 20 atoms): 6 to 27 s each on 16 vCPUs (AMD EPYC).", "HSE06 band edges of a bulk crystal in our DFT code, 2 runs (5 to 20 atoms): 8 to 43 s each on 16 vCPUs (AMD EPYC).", "r²SCAN+rVV10 relaxation of a slab in our DFT code, 3 runs (75 to 155 atoms): 39 to 636 s each on 16 vCPUs (AMD EPYC).", "r²SCAN+rVV10 single point of a slab in our DFT code, 3 runs (75 to 155 atoms): 78 to 334 s each on 16 vCPUs (AMD EPYC)."]}